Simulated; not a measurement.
{"material": "Pm-3m SrTiO₃(110) on Pm-3m Ca₃SnO(110)", "family": "junctions of semiconductors and insulators", "design": {"substrate": "Ca3SnO", "film": "SrTiO3", "fit": 1}, "method": "One abrupt interface between two stoichiometric slabs in vacuum, at 0 K, with the film strained to the substrate. Each crystal was relaxed beforehand in r²SCAN+rVV10 in VASP. The learned potential PET-MAD ranked its faces and endings, and with D3 chose the arrangement, and but for a ferromagnet set the film's thinning and inner displacements and each slab's far face, which DFT holds as they are. r²SCAN+rVV10 in our DFT code (PAW, 480 eV, dipole correction) relaxed up to 6 Å on each side of the interface, and the same atoms of each slab alone, for up to three pairs of endings. The values are those of the pair with the highest work of separation less what its two cuts cost in the potential. Band edges are those of the unstrained bulk crystals in HSE06, plus any spin–orbit shift from r²SCAN in VASP, lined up by the atoms' potentials in each slab's middle, and followed to the interface along any field there.", "check_against_measurements": {"summary": "The valence offsets were compared with published measurements on 103 pairs, whatever face was measured, and the conduction offsets on 40, many of them derived from measured gaps. They were 0.91 and 0.93 eV off (root mean square). Half of the valence offsets were within 0.38 eV, but 19 missed by over 1 eV, and the worst by 3.9 eV. Sorted afterwards, those with a face that is said to be made neutral by a partly filled plane, or with a warning of a field, did no better than predicting no change, and those with a gap of over 6 eV were about 1.2 eV off. The work and the dipole are unchecked. About a fifth of the library was added after this comparison: most of its magnets, ordered alloys and semimetals, every crystal of over 24 atoms, and those with Pr, Nd or a noble gas.", "properties": {"valence offset": {"bar": "missed, with a mean error in a change of 0.92 eV, against a bar of 0.35 and 1.76 for predicting no change", "least_change_taken_as_resolved": "0.95 eV"}, "conduction offset": {"bar": "missed, with a mean error in a change of 0.70 eV, against a bar of 0.35 and 1.42 for predicting no change", "least_change_taken_as_resolved": "0.95 eV"}}}, "warnings": ["Nothing tests whether the two crystals would react, or whether this interface could be grown. Other faces, endings or oxygen contents can give very different values."], "caution": "Some of these results are doubtful; see the notes after them.", "substrate": {"formula": "Ca3SnO", "space_group": "Pm-3m", "lattice_lengths_A": [4.809, 4.809, 4.809], "face": "(110)", "cells_in_the_ending": 1, "outer_planes_before_relaxing": "Ca, CaSnO at 1.7 Å", "hse06_gap_eV": 0.24, "spin_orbit_coupling_included": true, "bare_ionisation_energy_eV": 1.86, "bare_electron_affinity_eV": 1.62}, "film": {"formula": "SrTiO3", "space_group": "Pm-3m", "lattice_lengths_A": [3.902, 3.902, 3.902], "face": "(110)", "cells_in_the_ending": 1, "outer_planes_before_relaxing": "O, SrTiO at 1.4 Å, O₂ at 2.8 Å", "hse06_gap_eV": 3.34, "spin_orbit_coupling_included": true, "bare_ionisation_energy_eV": 7.1, "bare_electron_affinity_eV": 3.77}, "fit": "3 cells of SrTiO₃(110) on 2 of Ca₃SnO(110), with [1-11] along [1-10], in 65.4 Å² and 175 atoms; the film is strained by +0.6% and +0.6% in the plane and −0.3% along its normal", "values": {"valence_offset_eV": -3.75, "conduction_offset_eV": -0.65, "work_of_separation_J_per_m2": 1.13, "shortest_distance_across_A": 2.28, "interface_dipole_eV": 1.5, "alignment": "a broken gap (type III), with the lower conduction edge in SrTiO₃ and the higher valence edge in Ca₃SnO"}, "standard_errors": {"valence_offset_eV": 0.2, "conduction_offset_eV": 0.2}, "definitions": {"valence_offset_eV": "The film's valence edge less the substrate's.", "conduction_offset_eV": "The film's conduction edge less the substrate's.", "work_of_separation_J_per_m2": "The energy to part the interface into two relaxed slabs, with the film still strained.", "shortest_distance_across_A": "The shortest distance between an atom of the substrate and one of the film.", "interface_dipole_eV": "How far joining raises the film's levels against the substrate's, from where a common vacuum level puts them.", "standard_errors": "Rough allowances for tied endings, a field in a slab or charge in r²SCAN's bands. They aren't statistical, and leave out the method's own error."}, "search": ["the learned potential PET-MAD, with D3's dispersion, relaxed 32 placings, and has a work of separation of 1.22 J/m² for this one", "Ca₃SnO ends, before relaxing and in one cell of its face, in Ca, CaSnO at 1.7 Å", "SrTiO₃ ends, before relaxing and in one cell of its face, in O, SrTiO at 1.4 Å, O₂ at 2.8 Å"], "other_endings": [], "bonding": "shortest distance across 2.28 Å (O–Ca, the film's atom first); contacts within 1.17 times their covalent radii and 0.7 Å of both atoms' shortest: O–Ca 10.7 per nm² at 2.28–2.59 Å", "structure": {"cell_A": [[0.0, 6.801, 0.0], [-9.618, 0.0, 0.0], [0.0, 0.0, 57.6]], "symbols": "Ca Ca Sn O Ca Ca Ca Sn O Ca Ca Ca Sn O Ca Ca Ca Sn O Ca Ca Ca Sn O Ca Ca Ca Sn O Ca Ca Ca Sn O Ca Ca Ca Sn O Ca Ca Ca Sn O Ca Ca Ca Sn O Ca Ca Ca Sn O Ca Ca Ca Sn O Ca Ca Ca Sn O Ca Ca Ca Sn O Ca O Sr Ti O O O Sr Ti O O O Sr Ti O O O Sr Ti O O O Sr Ti O O O Sr Ti O O O Sr Ti O O O Sr Ti O O O Sr Ti O O O Sr Ti O O O Sr Ti O O O Sr Ti O O O Sr Ti O O O Sr Ti O O O Sr Ti O O O Sr Ti O O O Sr Ti O O O Sr Ti O O O Sr Ti O O O Sr Ti O O O Sr Ti O O", "substrate_atoms": 70, "positions_from_the_learned_potential_A": [[-2.41, 5.44, 7.29], [-4.81, 3.31, 8.6], [-4.81, 6.73, 8.7], [-2.41, 3.6, 8.64], [-2.41, 1.62, 10.13], [-2.41, 5.02, 10.47], [-4.81, 0.03, 12.04], [-4.81, 3.36, 12.05], [-2.41, 6.8, 12.07], [-2.4, 5.1, 13.73], [-2.4, 1.7, 13.73], [-4.81, 3.4, 15.43], [-4.81, 0.0, 15.43], [-2.4, 3.4, 15.43], [-2.4, 1.7, 17.13], [-2.4, 5.1, 17.13], [-4.81, 0.0, 18.83], [-4.81, 3.4, 18.83], [-2.4, 0.0, 18.83], [-2.4, 5.1, 20.53], [-2.4, 1.7, 20.53], [-4.81, 3.4, 22.23], [-4.81, 0.0, 22.23], [-2.4, 3.4, 22.23], [-2.4, 1.7, 23.93], [-2.4, 5.1, 23.93], [-4.8, 0.03, 25.7], [-4.82, 3.4, 25.56], [-2.36, 6.78, 25.57], [-2.31, 5.0, 27.24], [-2.26, 1.61, 27.51], [-4.9, 3.24, 28.95], [-4.63, 0.06, 28.93], [-2.47, 3.4, 28.82], [-2.66, 4.75, 30.48], [-7.22, 5.44, 7.29], [-0.0, 3.31, 8.6], [-0.0, 6.73, 8.7], [-7.22, 3.6, 8.64], [-7.21, 1.62, 10.13], [-7.21, 5.02, 10.47], [-0.0, 0.03, 12.04], [-0.0, 3.36, 12.05], [-7.22, 6.8, 12.07], [-7.21, 5.1, 13.73], [-7.21, 1.7, 13.73], [0.0, 3.4, 15.43], [0.0, 0.0, 15.43], [-7.21, 3.4, 15.43], [-7.21, 1.7, 17.13], [-7.21, 5.1, 17.13], [0.0, 0.0, 18.83], [0.0, 3.4, 18.83], [-7.21, 0.0, 18.83], [-7.21, 5.1, 20.53], [-7.21, 1.7, 20.53], [0.0, 3.4, 22.23], [0.0, 0.0, 22.23], [-7.21, 3.4, 22.23], [-7.21, 1.7, 23.93], [-7.21, 5.1, 23.93], [-0.0, 0.02, 25.61], [-0.01, 3.36, 25.56], [-7.25, 6.79, 25.59], [-7.34, 4.98, 27.17], [-7.31, 1.6, 27.55], [-9.53, 3.21, 29.46], [-0.0, 6.65, 29.23], [-7.23, 3.53, 28.86], [-6.82, 5.38, 30.28], [-0.62, 4.23, 50.31], [-1.54, 6.32, 49.24], [-1.42, 3.08, 49.28], [-0.07, 1.6, 49.38], [-2.5, 1.56, 48.01], [-0.89, 3.84, 47.73], [-9.58, 1.75, 46.47], [-3.15, 0.65, 46.52], [-1.59, 6.25, 46.51], [-0.78, 3.99, 45.13], [-2.38, 1.73, 45.13], [-1.58, 6.26, 43.76], [-1.58, 2.86, 43.76], [-9.6, 1.73, 43.76], [-2.38, 1.73, 42.38], [-0.78, 3.99, 42.38], [-9.6, 1.73, 41.0], [-3.18, 0.59, 41.0], [-1.58, 6.26, 41.0], [-0.78, 3.99, 39.63], [-2.38, 1.73, 39.63], [-1.58, 6.26, 38.25], [-1.58, 2.86, 38.25], [-9.6, 1.73, 38.25], [-2.34, 1.77, 36.72], [-0.76, 4.06, 36.92], [-9.57, 1.73, 35.6], [-3.25, 0.61, 35.43], [-1.59, 6.28, 35.41], [-0.82, 3.84, 34.31], [-2.62, 1.63, 33.75], [-1.45, 6.33, 32.93], [-1.51, 2.96, 32.91], [-0.06, 1.62, 32.96], [-0.71, 3.85, 31.49], [-3.82, 6.49, 50.31], [-4.75, 1.79, 49.24], [-4.63, 5.35, 49.28], [-3.28, 3.87, 49.38], [-5.71, 3.83, 48.01], [-4.09, 6.11, 47.73], [-3.17, 4.02, 46.47], [-6.35, 2.91, 46.52], [-4.8, 1.72, 46.51], [-3.99, 6.26, 45.13], [-5.59, 3.99, 45.13], [-4.79, 1.73, 43.76], [-4.79, 5.13, 43.76], [-3.18, 3.99, 43.76], [-5.59, 3.99, 42.38], [-3.99, 6.26, 42.38], [-3.18, 3.99, 41.0], [-6.39, 2.86, 41.0], [-4.79, 1.73, 41.0], [-3.99, 6.26, 39.63], [-5.59, 3.99, 39.63], [-4.79, 1.73, 38.25], [-4.79, 5.13, 38.25], [-3.18, 3.99, 38.25], [-5.56, 4.02, 36.79], [-3.97, 6.26, 36.79], [-3.19, 4.02, 35.56], [-6.38, 2.8, 35.57], [-4.79, 1.73, 35.53], [-4.16, 6.28, 33.99], [-5.64, 3.82, 33.95], [-4.93, 1.67, 32.48], [-4.89, 4.97, 32.77], [-3.03, 4.2, 32.75], [-5.04, 4.09, 31.14], [-7.03, 1.96, 50.31], [-7.95, 4.05, 49.24], [-7.83, 0.82, 49.28], [-6.48, 6.13, 49.38], [-8.91, 6.1, 48.01], [-7.3, 1.57, 47.73], [-6.37, 6.29, 46.47], [-9.56, 5.18, 46.52], [-8.0, 3.98, 46.51], [-7.19, 1.73, 45.13], [-8.79, 6.26, 45.13], [-7.99, 3.99, 43.76], [-7.99, 0.59, 43.76], [-6.39, 6.26, 43.76], [-8.79, 6.26, 42.38], [-7.19, 1.73, 42.38], [-6.39, 6.26, 41.0], [-9.6, 5.13, 41.0], [-7.99, 3.99, 41.0], [-7.19, 1.73, 39.63], [-8.79, 6.26, 39.63], [-7.99, 3.99, 38.25], [-7.99, 0.59, 38.25], [-6.39, 6.26, 38.25], [-8.76, 6.31, 36.79], [-7.16, 1.75, 36.91], [-6.4, 6.25, 35.53], [-9.57, 5.17, 35.54], [-7.98, 3.95, 35.5], [-7.21, 1.53, 34.24], [-8.87, 6.03, 33.97], [-8.09, 3.87, 32.98], [-7.98, 0.74, 32.7], [-6.53, 6.07, 32.48], [-7.26, 1.92, 31.63]], "relaxed_positions_A": [[-2.41, 5.44, 7.29], [-4.81, 3.31, 8.6], [-4.81, 6.73, 8.7], [-2.41, 3.6, 8.64], [-2.41, 1.62, 10.13], [-2.41, 5.02, 10.47], [-4.81, 0.03, 12.04], [-4.81, 3.36, 12.05], [-2.41, 6.8, 12.07], [-2.4, 5.1, 13.73], [-2.4, 1.7, 13.73], [-4.81, 3.4, 15.43], [-4.81, 0.0, 15.43], [-2.4, 3.4, 15.43], [-2.4, 1.7, 17.13], [-2.4, 5.1, 17.13], [-4.81, 0.0, 18.83], [-4.81, 3.4, 18.83], [-2.4, 0.0, 18.83], [-2.4, 5.1, 20.53], [-2.4, 1.7, 20.53], [-4.81, 3.4, 22.23], [-4.81, 0.0, 22.23], [-2.4, 3.4, 22.23], [-2.4, 1.7, 23.93], [-2.4, 5.1, 23.93], [-4.79, 0.03, 25.67], [-4.82, 3.39, 25.54], [-2.36, 6.78, 25.57], [-2.35, 4.99, 27.24], [-2.28, 1.63, 27.49], [-4.91, 3.2, 29.02], [-4.6, 0.03, 28.86], [-2.5, 3.4, 28.82], [-2.65, 4.75, 30.49], [-7.22, 5.44, 7.29], [-0.0, 3.31, 8.6], [-0.0, 6.73, 8.7], [-7.22, 3.6, 8.64], [-7.21, 1.62, 10.13], [-7.21, 5.02, 10.47], [-0.0, 0.03, 12.04], [-0.0, 3.36, 12.05], [-7.22, 6.8, 12.07], [-7.21, 5.1, 13.73], [-7.21, 1.7, 13.73], [0.0, 3.4, 15.43], [0.0, 0.0, 15.43], [-7.21, 3.4, 15.43], [-7.21, 1.7, 17.13], [-7.21, 5.1, 17.13], [0.0, 0.0, 18.83], [0.0, 3.4, 18.83], [-7.21, 0.0, 18.83], [-7.21, 5.1, 20.53], [-7.21, 1.7, 20.53], [0.0, 3.4, 22.23], [0.0, 0.0, 22.23], [-7.21, 3.4, 22.23], [-7.21, 1.7, 23.93], [-7.21, 5.1, 23.93], [-0.0, 0.01, 25.61], [-0.0, 3.36, 25.55], [-7.23, 6.8, 25.59], [-7.3, 4.99, 27.18], [-7.29, 1.63, 27.5], [-9.52, 3.22, 29.44], [-0.01, 6.63, 29.13], [-7.22, 3.54, 28.85], [-6.81, 5.44, 30.3], [-0.63, 4.24, 50.35], [-1.55, 6.33, 49.28], [-1.43, 3.09, 49.32], [-0.08, 1.61, 49.43], [-2.51, 1.58, 48.06], [-0.9, 3.85, 47.77], [-9.59, 1.76, 46.52], [-3.16, 0.66, 46.56], [-1.6, 6.26, 46.55], [-0.79, 4.0, 45.18], [-2.39, 1.74, 45.18], [-1.59, 6.27, 43.8], [-1.59, 2.87, 43.8], [-9.61, 1.74, 43.8], [-2.39, 1.74, 42.42], [-0.79, 4.0, 42.42], [-9.61, 1.74, 41.05], [-3.19, 0.6, 41.05], [-1.59, 6.27, 41.05], [-0.79, 4.0, 39.67], [-2.39, 1.74, 39.67], [-1.59, 6.27, 38.3], [-1.59, 2.87, 38.3], [-9.61, 1.74, 38.3], [-2.36, 1.79, 36.77], [-0.77, 4.07, 36.96], [-9.58, 1.74, 35.65], [-3.24, 0.62, 35.49], [-1.6, 6.29, 35.46], [-0.83, 3.86, 34.32], [-2.63, 1.65, 33.82], [-1.5, 6.33, 33.0], [-1.53, 2.96, 32.93], [-0.07, 1.61, 32.99], [-0.74, 3.79, 31.48], [-3.83, 6.5, 50.35], [-4.76, 1.8, 49.28], [-4.64, 5.36, 49.32], [-3.28, 3.88, 49.43], [-5.71, 3.84, 48.06], [-4.1, 6.12, 47.77], [-3.18, 4.03, 46.52], [-6.36, 2.92, 46.56], [-4.81, 1.73, 46.55], [-4.0, 6.27, 45.18], [-5.6, 4.0, 45.18], [-4.8, 1.74, 43.8], [-4.8, 5.14, 43.8], [-3.19, 4.0, 43.8], [-5.6, 4.0, 42.42], [-4.0, 6.27, 42.42], [-3.19, 4.0, 41.05], [-6.4, 2.87, 41.05], [-4.8, 1.74, 41.05], [-4.0, 6.27, 39.67], [-5.6, 4.0, 39.67], [-4.8, 1.74, 38.3], [-4.8, 5.14, 38.3], [-3.19, 4.0, 38.3], [-5.57, 4.03, 36.84], [-3.99, 6.28, 36.84], [-3.2, 4.03, 35.6], [-6.4, 2.82, 35.62], [-4.8, 1.75, 35.54], [-4.17, 6.28, 34.02], [-5.67, 3.84, 33.98], [-4.96, 1.7, 32.69], [-4.91, 4.99, 32.8], [-3.06, 4.19, 32.77], [-5.06, 4.12, 31.16], [-7.04, 1.97, 50.35], [-7.96, 4.06, 49.28], [-7.84, 0.83, 49.32], [-6.49, 6.14, 49.43], [-8.92, 6.11, 48.06], [-7.31, 1.58, 47.77], [-6.38, 6.3, 46.52], [-9.57, 5.19, 46.56], [-8.01, 3.99, 46.55], [-7.2, 1.74, 45.18], [-8.8, 6.27, 45.18], [-8.0, 4.0, 43.8], [-8.0, 0.6, 43.8], [-6.4, 6.27, 43.8], [-8.8, 6.27, 42.42], [-7.2, 1.74, 42.42], [-6.4, 6.27, 41.05], [-9.61, 5.14, 41.05], [-8.0, 4.0, 41.05], [-7.2, 1.74, 39.67], [-8.8, 6.27, 39.67], [-8.0, 4.0, 38.3], [-8.0, 0.6, 38.3], [-6.4, 6.27, 38.3], [-8.76, 6.33, 36.83], [-7.17, 1.77, 36.96], [-6.4, 6.25, 35.58], [-9.58, 5.17, 35.58], [-7.99, 3.96, 35.54], [-7.22, 1.53, 34.29], [-8.88, 6.04, 34.0], [-8.11, 3.88, 32.99], [-8.0, 0.74, 32.77], [-6.54, 6.07, 32.51], [-7.28, 1.9, 31.68]], "largest_force_eV_per_A": 0.039}, "notes_on_the_results": {"known_limit": "An outer plane is only partly filled on SrTiO₃(110) (which keeps O of a plane of O₂) and Ca₃SnO(110) (which keeps Ca of a plane of Ca₂). Such a face's bare levels may be far from a real surface's, and so may the line-up where the crystals hardly bond. The comparison with measurements didn't count these among its partly filled polar planes.", "warnings": ["The slab of Ca₃SnO carries a field, by which its levels are put 0.13 eV higher at the interface than in its middle. The values are less sure for that.", "r²SCAN all but closes Ca₃SnO's gap, so its edges are less sure.", "The slab of SrTiO₃ carries a field, by which its levels are put 0.28 eV lower at the interface than in its middle. The values are less sure for that.", "In r²SCAN's narrower gaps the two crystals' bands overlap, so charge that passes between them may make the offsets too small.", "The interface has rearranged, moving an atom of O in SrTiO₃ by 2.4 Å. The work includes that, and another search could end elsewhere."]}, "run_times": ["structure search with the learned potential PET-MAD and D3 (175 atoms): 537 s on 16 vCPUs (AMD EPYC).", "r²SCAN+rVV10 potentials and edges of a bulk crystal in our DFT code, 2 runs (5 atoms): 4 s each on 16 vCPUs (AMD EPYC).", "HSE06 band edges of a bulk crystal in our DFT code, 2 runs (5 atoms): 5 to 8 s each on 16 vCPUs (AMD EPYC, Intel Xeon).", "r²SCAN+rVV10 relaxation of a slab in our DFT code, 3 runs (70 to 175 atoms): 87 to 2,250 s each on 16 vCPUs (AMD EPYC, Intel Xeon).", "r²SCAN+rVV10 single point of a slab in our DFT code, 3 runs (70 to 175 atoms): 51 to 486 s each on 16 vCPUs (AMD EPYC, Intel Xeon)."]}